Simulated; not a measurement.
{"film": "amorphous InGaZnO₄ (cooled at 270 K/ps)", "defect": "one added O", "series": "Added O atoms in amorphous InGaZnO₄ (cooled at 270 K/ps), from site to site", "method": "Plane-wave PAW DFT in our DFT code, at the one k-point (¼, ¼, ¼) and at the film's own fixed lattice. r²SCAN found the structures, with the middle of a smooth cutoff at 330 eV in the searches and then at 540 eV. HSE06, DD-PBE0 and HISS are single points at those structures, at 510 eV. DD-PBE0 has 1/ε∞ = 0.279 of exact exchange, by the film's calculated ε∞, and HISS is a double range-separated hybrid. An even number of electrons was relaxed without spin, and then tested for a lower magnetic state in r²SCAN, but in the hybrids only at a peroxide's saddles with a narrow gap. \"HSE06, relaxed\" is no single point, but has each structure converged again in HSE06. At each charge DFT relaxed starting structures about the site. Where a first round of those gave a form of the wanted sort, with an even number of electrons, a learned potential proposed more. The lowest form of that sort was taken, which needn't be the lowest in the cell. Where hops were searched, it then settled, step by step, into any lower minimum that it reaches with its charge kept, either over less than 0.2 eV or, if that minimum is no hop away, by a way no higher than its lowest hop. The film wasn't annealed about it. At −2 the added O is an oxide ion like the rest, and is taken to be the one that is left over when all O are matched to the perfect film's sites by the least movement. At 0 two O are bonded, as a peroxide. The first starts lay within about 3.5 Å of the chosen O, and were followed wherever they relaxed to. The charge −1, which has one hole within 4.2 Å of the added O, was searched from their forms. A single hole counts as trapped if two atoms have at least 0.45 of its spin in r²SCAN, by Hirshfeld's moments. r²SCAN tends to spread a hole, and to distort the film too little about it. It may find none where a hybrid would, and the hybrids' single points may bind one too weakly. That, or a missed form, would make the correlation energy U too low. So a hole was also relaxed in HSE06 directly, with the metals pushed back from one O near the defect, and the spin set there. It began from r²SCAN's lowest minimum, or from the form with no hole, and r²SCAN's starts may include its result. In \"HSE06, relaxed\", levels and comparisons between sites take the lower of the two forms, unless that hole went over 4.2 Å away. Where it's over 0.1 eV the lower, those comparisons leave out the other methods' values that involve this charge, as a film's means always do. They leave out those values in every method where HSE06's hole didn't stay at the defect, and r²SCAN's lies over 0.2 eV above one that spread or went elsewhere. A hop moves the defect by over 1.5 Å, or changes which anions are bonded to each other. It keeps its charge all the way, and in r²SCAN has a barrier back of at least 0.15 eV. Ways on which the charge leaves for a band weren't aimed at, and don't count. An oxide ion often moves by pushing on the next, so any O within 3 Å of it may make that move. But where the spare's own place moves no more than 1.5 Å, it's called a rearrangement, and isn't ranked among the ion's hops. A peroxide's paths were searched without spin, so a lower one on which its two holes part would be missed. A hop's barrier is r²SCAN's highest saddle over the start, with no zero-point energy or correction for images. Where it has several, those within 0.1 eV of that one were tested too, and some lower ones, as where its prefactor is large. So was every saddle at which a peroxide's bond is over 1.6 Å long, or shared with a third O, as the hybrids raise those. Its rate adds the waiting time over any of them that lengthens the wait by a quarter or more in some method. An untested one may still be the slowest. A rate is along that one way, and counts no time in any minimum but the start. A hop's end may fall further. A single hop may be undone, so these aren't the activation energies of diffusion. Climbing-image nudged elastic bands (NEBs) ran towards the likeliest neighbouring minima. A saddle was sought at each hump, and any that converged was relaxed down both sides, until saddles, or NEBs with no hump, joined the two ends, or a few rounds had run. The lowest hops found are given, with each sort of end in turn. Rates are from harmonic transition-state theory with quantum modes and no thermal expansion, times Skodje and Truhlar's tunnelling factor for a parabolic barrier. A prefactor is one saddle's rate divided by exp(−barrier/kT), so it includes the zero-point energy, which the barrier leaves out. Every method's rate has r²SCAN's prefactor, in which any other mode within 15 cm⁻¹ of zero counts as 15. The modes are the whole cell's, at the lower cutoff. Structures and charges are r²SCAN's. A way that was still unjoined after a few rounds of NEBs was dropped, unless those put it under every joined hop, in which case more were run. In, Ga and Zn count as bonded to O, F or N within 2.65, 2.35 and 2.5 Å, and to Cl within 0.35 more. Two anions are bonded within 2.1 Å, or 2.3 with Cl. A metal's count of O leaves out an added O₂. Its bond to O is broken or made if it passes that length by 0.15 Å on both sides.", "film's_making": "The film is modelled by 8 cubic, periodic and stoichiometric cells of 168 atoms, with no surface and no hydrogen of their own. A learned potential cooled each from a melt, at 270 K/ps from 1,900 to 700 K, at no pressure. r²SCAN relaxed the cells to zero pressure, though a cube keeps a shear stress of about 1 GPa, and aged them: it put a vacancy (neutral, and +2) or a proton at each O, or a hydride beside each metal atom, relaxed, undid that and relaxed again, and kept any form that was over 0.04 eV lower with no O–O or metal–metal bond. A wider search can still find lower ones. A sputtered or ALD film isn't made so, and its structure may differ.", "known_errors": "At 14 sites of seven such defects in two compositions, r²SCAN's search was repeated with about twice the starts and paths. Two, of F and Cl in an O's place, found lower starts and hadn't ended. Of the others' 14 lowest barriers, eight stayed within 0.05 eV, and six fell, by 3 to 23%, so a lower hop is often missed. Converged again in cells four times as large, in r²SCAN at the lower cutoff, 13 barriers moved by 0.06 eV (root mean square; 4% of their mean), and one of them by about 20%. Another, which moves 26 atoms, didn't converge there. At the same structures, 94 r²SCAN barriers, none of them O₂'s, differed in VASP by 0.05 eV (root mean square; 4% of their mean), and the oxide ion's by 9%. Against the RPA at the same structures, 131 barriers of F, Cl, N₂ and the oxide ion differed by 8% in r²SCAN, 4% in HSE06, 5% in DD-PBE0 and 14% in HISS (root mean squares, over their mean of 1.3 eV). But 31 of a peroxide were on average 5% under the RPA's in r²SCAN, and 28% over it in HSE06, 33% in DD-PBE0 and 55% in HISS. These defects' prefactors weren't tested, and nor was the harmonic approximation.", "lab_check": "We know of no measured barrier or rate that is surely this defect's, so these values are unchecked.", "cell": {"atoms": "In24 Ga24 Zn24 O96", "side_Å": 12.87, "film's_density_g/cm³": 5.75}, "site": "cell 4, site 79, an O that was chosen at random, apart from its cell's others", "charges": [{"charge": "−2", "start": {"it_is": "an oxide ion", "its_anions": [{"atom": "O", "its_metals_(and_how_many_O_each_has)": "Ga at 1.85 Å (4 O), Ga at 1.94 Å (5 O), Ga at 1.94 Å (5 O)", "Bader_charge_e": -1.33}]}, "other_charges'_lowest_forms,_with_electrons_at_the_conduction_edge": {"0": {"away_Å": 6.8, "over_this_start,_with_that_move_but_no_barrier_eV": {"r²SCAN": 1.48, "HSE06": 1.7, "DD-PBE0": 2.5, "HISS": 2.39, "HSE06, relaxed": 1.75}}, "−1": {"away_Å": 8.1, "over_this_start,_with_that_move_but_no_barrier_eV": {"r²SCAN": 0.86, "HSE06": 1.04, "DD-PBE0": 1.43, "HISS": 1.29, "HSE06, relaxed": 1.06}}}, "search": "64 relaxations at neighbouring places, 28 NEBs and 34 saddles, some of which may be the same", "hops": [{"hop": "the spare oxide ion moves on", "the_spare's_place_moves,_whichever_O_takes_it,_by_Å": 2.69, "saddles_on_the_way": 4, "film's_change": {"furthest_move": "O by 2.68 Å", "move_over_0.5_Å": "11 O, 3 Zn, 3 Ga and 2 In", "bonds_broken": "5 In–O, 5 Ga–O and 4 Zn–O", "bonds_made": "4 In–O, 7 Ga–O and 5 Zn–O"}, "saddle": {"its_unstable_mode_moves_most": "O", "moving_O's_metals": "Ga at 1.82 Å (4 O), Ga at 1.95 Å (6 O)", "atoms_within_3.5_Å_of_the_moving_O_xyz": "O 0.00 0.00 0.00; Ga 1.18 -0.37 -1.33; Ga 1.16 -0.20 1.56; Ga -0.61 1.94 -1.47; O 2.56 -0.34 -0.02; O -0.49 -0.62 2.46; O 0.43 0.78 -2.56; O -2.21 1.04 -1.21; In -1.01 -2.28 1.35; O 1.14 -2.39 1.31; O 1.08 1.66 2.24; O 1.29 -2.15 -1.93; O 0.01 3.17 -0.24; Zn -2.21 -0.55 -2.38; Ga 1.39 3.03 0.98", "imaginary_wavenumber_cm⁻¹": 104}, "end": {"it_is": "an oxide ion", "its_anions": [{"atom": "O", "its_metals_(and_how_many_O_each_has)": "Ga at 1.84 Å (4 O), Zn at 1.96 Å (4 O), Zn at 2.17 Å (5 O), In at 2.28 Å (6 O)", "Bader_charge_e": -1.3}]}, "end_over_the_start_eV": {"r²SCAN": -0.34, "HSE06": -0.45, "DD-PBE0": -0.49, "HISS": -0.64, "HSE06, relaxed": -0.45}, "barrier_eV": {"r²SCAN": 0.64, "HSE06": 0.6, "DD-PBE0": 0.57, "HISS": 0.48, "HSE06, relaxed": 0.59}, "barrier's_range_across_methods": {"eV": 0.15, "percent_of_their_mean": 26}, "zero-point_change_eV": 0.06, "rates": {"100 °C": {"prefactor_THz": 0.056, "log10_of_the_rate_per_second": {"r²SCAN": 2.1, "HSE06": 2.7, "DD-PBE0": 3.0, "HISS": 4.2, "HSE06, relaxed": 2.7}, "range_in_decades": 2.1}, "250 °C": {"prefactor_THz": 0.074, "log10_of_the_rate_per_second": {"r²SCAN": 4.7, "HSE06": 5.1, "DD-PBE0": 5.3, "HISS": 6.2, "HSE06, relaxed": 5.2}, "range_in_decades": 1.5}, "400 °C": {"prefactor_THz": 0.084, "log10_of_the_rate_per_second": {"r²SCAN": 6.2, "HSE06": 6.5, "DD-PBE0": 6.6, "HISS": 7.3, "HSE06, relaxed": 6.5}, "range_in_decades": 1.1}}, "notes": ["Much of the cell rearranges on the way, so its barrier and prefactor may depend strongly on the cell's size."]}, {"hop": "the spare oxide ion moves on", "the_spare's_place_moves,_whichever_O_takes_it,_by_Å": 3.5, "saddles_on_the_way": 1, "film's_change": {"furthest_move": "O by 1.77 Å", "move_over_0.5_Å": "9 O, 1 Ga, 2 Zn and 2 In", "bonds_broken": "3 In–O, 2 Ga–O and 2 Zn–O", "bonds_made": "3 In–O, 2 Ga–O and 4 Zn–O"}, "saddle": {"its_unstable_mode_moves_most": "O", "moving_O's_metals": "Ga at 1.83 Å (5 O), Ga at 1.84 Å (5 O)", "atoms_within_3.5_Å_of_the_moving_O_xyz": "O 0.00 0.00 0.00; Ga 0.48 -0.11 -1.76; Ga 0.22 0.00 1.83; O 2.23 -0.05 1.33; O -0.08 -2.00 -1.79; In 1.09 -2.50 0.02; O -0.84 0.99 -2.46; O -1.78 -0.21 2.15; Ga 2.54 1.33 0.20; O 2.33 0.67 -1.60; O -0.24 -2.40 1.63; O -0.05 1.84 2.45; Ga -1.83 2.12 -1.36; O 1.59 2.89 0.35; O -3.22 1.10 -0.70", "imaginary_wavenumber_cm⁻¹": 136}, "end": {"it_is": "an oxide ion", "its_anions": [{"atom": "O", "its_metals_(and_how_many_O_each_has)": "Ga at 1.80 Å (4 O), Ga at 1.99 Å (5 O), Zn at 2.04 Å (4 O)", "Bader_charge_e": -1.32}]}, "end_over_the_start_eV": {"r²SCAN": 0.32, "HSE06": 0.17, "DD-PBE0": 0.13, "HISS": -0.04}, "barrier_eV": {"r²SCAN": 0.73, "HSE06": 0.67, "DD-PBE0": 0.65, "HISS": 0.6, "HSE06, relaxed": 0.67}, "barrier's_range_across_methods": {"eV": 0.13, "percent_of_their_mean": 20}, "zero-point_change_eV": 0.0, "rates": {"100 °C": {"prefactor_THz": 5.1, "log10_of_the_rate_per_second": {"r²SCAN": 2.8, "HSE06": 3.6, "DD-PBE0": 3.9, "HISS": 4.6, "HSE06, relaxed": 3.7}, "range_in_decades": 1.8}, "250 °C": {"prefactor_THz": 5.6, "log10_of_the_rate_per_second": {"r²SCAN": 5.7, "HSE06": 6.3, "DD-PBE0": 6.4, "HISS": 7.0, "HSE06, relaxed": 6.3}, "range_in_decades": 1.3}, "400 °C": {"prefactor_THz": 5.8, "log10_of_the_rate_per_second": {"r²SCAN": 7.3, "HSE06": 7.7, "DD-PBE0": 7.9, "HISS": 8.3, "HSE06, relaxed": 7.8}, "range_in_decades": 1.0}}, "notes": ["At the end, relaxing in HSE06 led to another structure, with a move of 1.0 Å, so that has no value.", "Much of the cell rearranges on the way, so its barrier and prefactor may depend strongly on the cell's size."]}], "barriers_of_the_other_hops_that_were_found,_in_r²SCAN_at_the_lower_cutoff_eV": [1.08, 1.24], "notes": ["While its hops were searched, it settled 0.37 eV under the first search's lowest form, in r²SCAN, and they start from there.", "r²SCAN's search also met a minimum 0.97 eV under the start, with the defect 6.8 Å away and 21 of the atoms moved by over 0.5 Å. That may be a gain of the film's own."]}, {"charge": "0", "start": {"it_is": "a peroxide ion", "bonds": ["O–O at 1.484 Å"], "its_anions": [{"atom": "O", "its_metals_(and_how_many_O_each_has)": "Zn at 1.94 Å (4 O), Zn at 1.98 Å (4 O)", "Bader_charge_e": -0.66}, {"atom": "O", "its_metals_(and_how_many_O_each_has)": "Zn at 1.93 Å (4 O), In at 2.15 Å (6 O)", "Bader_charge_e": -0.73}]}, "other_charges'_lowest_forms,_with_electrons_at_the_conduction_edge": {"−1": {"away_Å": 2.8, "over_this_start,_with_that_move_but_no_barrier_eV": {"r²SCAN": -0.63, "HSE06": -0.66, "DD-PBE0": -1.07, "HISS": -1.09, "HSE06, relaxed": -0.69}}, "−2": {"away_Å": 6.8, "over_this_start,_with_that_move_but_no_barrier_eV": {"r²SCAN": -1.48, "HSE06": -1.7, "DD-PBE0": -2.5, "HISS": -2.39, "HSE06, relaxed": -1.75}}}, "search": "36 relaxations at neighbouring places, 12 NEBs and 17 saddles, some of which may be the same", "hops": [{"hop": "the O–O bond passes to another pair of O", "saddles_on_the_way": 2, "film's_change": {"furthest_move": "O by 2.87 Å", "move_over_0.5_Å": "3 O", "bonds_broken": "2 Zn–O", "bonds_made": "2 Zn–O"}, "saddle": {"its_unstable_mode_moves_most": "O", "bonds": ["O–O at 1.969 Å", "O–O at 2.012 Å"], "its_anions": [{"atom": "O", "its_metals_(and_how_many_O_each_has)": "Zn at 1.90 Å (4 O), Zn at 2.12 Å (6 O)", "Bader_charge_e": -0.6}, {"atom": "O", "its_metals_(and_how_many_O_each_has)": "Zn at 1.88 Å (4 O), Zn at 2.03 Å (6 O), In at 2.18 Å (5 O)", "Bader_charge_e": -1.03}, {"atom": "O", "its_metals_(and_how_many_O_each_has)": "Zn at 1.93 Å (4 O), Zn at 1.96 Å (4 O), In at 2.15 Å (6 O)", "Bader_charge_e": -1.05}], "moving_O's_metals": "Zn at 1.90 Å (4 O), Zn at 2.12 Å (6 O)", "atoms_within_3.5_Å_of_the_moving_O_xyz": "O 0.00 0.00 0.00; Zn -0.49 -1.72 -0.66; O -0.60 0.69 -1.75; O 0.71 -0.84 1.69; Zn 1.38 0.26 -1.58; O 2.71 -0.88 -0.64; Zn -1.66 2.16 -1.25; O 0.32 -1.65 -2.54; Zn 1.43 0.70 2.62; O -2.12 2.21 0.61; O -2.38 -2.06 -0.43; O 2.46 1.87 -0.98; In 2.21 -2.20 0.95; O 0.50 -3.24 -0.06", "imaginary_wavenumber_cm⁻¹": 347}, "end": {"it_is": "a peroxide ion", "bonds": ["O–O at 1.495 Å"], "its_anions": [{"atom": "O", "its_metals_(and_how_many_O_each_has)": "Zn at 1.91 Å (5 O), In at 2.17 Å (5 O)", "Bader_charge_e": -0.7}, {"atom": "O", "its_metals_(and_how_many_O_each_has)": "Zn at 1.94 Å (4 O), Zn at 1.99 Å (5 O), Zn at 2.42 Å (5 O)", "Bader_charge_e": -0.69}]}, "end_over_the_start_eV": {"r²SCAN": -0.1, "HSE06": -0.09, "DD-PBE0": -0.09, "HISS": -0.09, "HSE06, relaxed": -0.1}, "barrier_eV": {"r²SCAN": 0.99, "HSE06": 1.38, "DD-PBE0": 1.44, "HISS": 1.65, "HSE06, relaxed": 1.36}, "barrier's_range_across_methods": {"eV": 0.66, "percent_of_their_mean": 49}, "zero-point_change_eV": -0.02, "rates": {"100 °C": {"prefactor_THz": 8.1, "log10_of_the_rate_per_second": {"r²SCAN": -0.4, "HSE06": -5.7, "DD-PBE0": -6.5, "HISS": -9.4, "HSE06, relaxed": -5.4}, "range_in_decades": 8.9}, "250 °C": {"prefactor_THz": 7.1, "log10_of_the_rate_per_second": {"r²SCAN": 3.3, "HSE06": -0.4, "DD-PBE0": -1.0, "HISS": -3.0, "HSE06, relaxed": -0.2}, "range_in_decades": 6.4}, "400 °C": {"prefactor_THz": 6.7, "log10_of_the_rate_per_second": {"r²SCAN": 5.4, "HSE06": 2.5, "DD-PBE0": 2.1, "HISS": 0.5, "HSE06, relaxed": 2.7}, "range_in_decades": 5.0}}}], "barriers_of_the_other_hops_that_were_found,_in_r²SCAN_at_the_lower_cutoff_eV": [1.37, 1.59, 1.68, 1.75, 1.75, 1.76, 2.08, 2.14], "notes": ["r²SCAN's search also met a minimum 0.39 eV under the start, with the defect 2.6 Å away and 3 of the atoms moved by over 0.5 Å.", "In r²SCAN, HSE06, DD-PBE0, HISS and relaxed HSE06, another charge's lowest form lies under the top of every hop that was found, so it may sooner change its charge in a film that has free electrons. Doing so in place may take more."]}], "note_on_the_runs": "A run of rough relaxations has up to four, with the time of all and the steps of the longest.", "run_times": ["rough r²SCAN relaxations of a search, in our DFT code, 27 runs (169 atoms): 218 to 3,523 s each on 4 vCPUs (AMD EPYC, Intel Xeon).", "rough r²SCAN bands, with their saddles and descents, in our DFT code, 40 runs (169 atoms): 471 to 9,332 s each on 4 vCPUs (AMD EPYC, Intel Xeon).", "r²SCAN saddle search and single point, in our DFT code, 3 runs (169 atoms): 192 to 723 s each on 8 vCPUs (AMD EPYC, Intel Xeon).", "single points in HSE06, DD-PBE0, HISS, with the search for lower states, in our DFT code, 6 runs (169 atoms): 39 to 58 s each on one H100.", "HSE06 saddle search and single point, in our DFT code, 3 runs (169 atoms): 30 to 78 s each on one H100.", "r²SCAN relaxation and single point, in our DFT code, 3 runs (169 atoms): 218 to 821 s each on 8 vCPUs (AMD EPYC, Intel Xeon).", "HSE06 relaxation and single point, in our DFT code, 3 runs (169 atoms): 28 to 36 s each on one H100.", "the whole cell's rough r²SCAN force constants, by finite differences, in our DFT code, 7 runs (169 atoms): 182 to 250 s each on one H100.", "single points in r²SCAN, HSE06, DD-PBE0, HISS, with the search for lower states, in our DFT code, 3 runs (169 atoms): 39 to 40 s each on one H100."]}